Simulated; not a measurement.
{"material": "Cmcm CrB(021) on I4₁/amd HfSiO₄(110)", "family": "metals on semiconductors and insulators", "design": {"substrate": "HfSiO4", "film": "CrB", "fit": 1}, "method": "One abrupt interface between two stoichiometric slabs in vacuum, at 0 K, with the film strained to the substrate. Indices are on the axes of each space group's standard setting. Each crystal was relaxed beforehand in r²SCAN+rVV10 in VASP. The learned potential PET-MAD ranked its faces and endings, and with D3 chose the arrangement, and but for magnetic metals and some other magnets set the film's thinning and inner displacements and each slab's far face, which DFT holds as they are. r²SCAN+rVV10 in our DFT code (PAW, 480 eV, dipole correction) relaxed up to 6 Å on each side of the interface, and the same atoms of each slab alone, for up to three pairs of endings. The values are those of the pair with the highest work of separation less the cost of its two cuts, which is the potential's less what the bare slabs gain in DFT. Band edges are those of the unstrained bulk crystals in HSE06, plus any spin–orbit shift from r²SCAN in VASP, lined up by the atoms' potentials in each slab's middle, and followed to the interface along any field there.", "check_against_measurements": {"summary": "The barriers were compared with published measurements on 249 pairs, whatever face was measured and with a pair's two barriers related by its measured gap, and were 0.45 eV off for electrons and 0.53 for holes (root mean square), with the largest misses on wide gaps. Their differences between two substrates under one metal beat predicting none, though for electrons only narrowly without the gaps of over 5 eV, but those between two metals on one substrate didn't: they were 0.44 eV off against 0.38, though 70% of those measured at 0.2 eV or more had the right sign. The works were compared with those of 62 pairs, mostly from liquid drops on ceramics or glass and then raised by 28% (the median by which the solid metals' calculated surface energies exceed their liquids' measured surface tensions), and were 0.76 J/m² too high on average, most of all on nitrides, SiC and diamond, and their differences were worse than predicting none (1.04 against 0.54 J/m²). The dipole is unchecked. Where two metals' barriers were calculated to differ by 0.65 eV or more, the measured difference was typically a third of that, so a ranking of metals is the calculation's, and may not hold in real contacts. The 25 electron barriers that were calculated at 0.6 eV or less, with 1.5 eV or more for holes, were 0.5 eV too low on average. About a fifth of the library was added after this comparison: most of its magnets, ordered alloys and semimetals, every crystal of over 24 atoms, and those with Pr, Nd or a noble gas. Eleven electron barriers with those metals, seven of them Cr's, were then 0.77 eV off, or 0.43 without Cr on BN, which was 2.2 eV too low. Three more were stopped unfinished.", "properties": {"electron barrier": {"bar": "missed, with an error in a change of substrate of 0.63 eV, against a bar of 0.40 and 1.31 for predicting no change", "least_change_taken_as_resolved": "0.65 eV"}, "hole barrier": {"bar": "missed, with an error in a change of substrate of 0.80 eV, against a bar of 0.40 and 1.71 for predicting no change", "least_change_taken_as_resolved": "0.8 eV"}}, "failed": {"a barrier's change between two metals on one substrate": "an error of 0.44 eV, against a bar of 0.40 and 0.38 for predicting no change", "work of separation": "an error in a change of 1.04 J/m², against a bar of 0.45 and 0.54 for predicting no change"}}, "known_limit": "Against measurements of liquid metals on crystals with a gap, this method's works of separation did worse than predicting no change. They are those of ideal, clean faces, and can be many times the measured ones, above all on diamond, SiC and nitrides.", "warnings": ["Nothing tests how far the two crystals would react in time, or whether this interface could be grown. Other faces, endings or oxygen contents can give very different values."], "substrate": {"formula": "HfSiO4", "space_group": "I4_1/amd", "lattice_lengths_A": [6.557, 6.557, 5.963], "face": "(110)", "cells_in_the_ending": 1, "outer_planes_before_relaxing": "O₂, HfSi at 0.9 Å, O₂ at 1.7 Å, O₂ at 2.3 Å", "on_the_relaxed_bare_face": "each element's outermost atom lies at a depth of 0.0 Å for O, 0.8 Å for Si and 1.0 Å for Hf", "hse06_gap_eV": 7.29, "r2scan_rvv10_gap_without_spin_orbit_coupling_eV": 6.06, "spin_orbit_coupling_included": true, "bare_ionisation_energy_eV": 9.47, "bare_electron_affinity_eV": 2.18}, "film": {"formula": "CrB", "space_group": "Cmcm", "lattice_lengths_A": [2.905, 7.79, 2.899], "face": "(021)", "cells_in_the_ending": 1, "outer_planes_before_relaxing": "Cr₂, B at 1.0 Å, B at 1.5 Å, Cr₂ at 2.4 Å", "on_the_relaxed_bare_face": "each element's outermost atom lies at a depth of 0.0 Å for Cr and 0.7 Å for B", "note": "The lattice lengths are the unstrained crystal's, and the bare levels the strained film's.", "bare_work_function_eV": 4.88}, "fit": "4 cells of CrB(021) on 2 of HfSiO₄(110), with [100] along [001], in 55.3 Å² and 176 atoms; the film is strained by +2.6% and −4.5% in the plane and +0.4% along its normal", "values": {"electron_barrier_eV": 2.71, "hole_barrier_eV": 4.58, "work_of_separation_J_per_m2": 2.16, "shortest_distance_across_A": 1.99, "interface_dipole_eV": -0.01}, "standard_errors": {}, "definitions": {"electron_barrier_eV": "The substrate's conduction edge less the Fermi level.", "hole_barrier_eV": "The Fermi level less the substrate's valence edge.", "work_of_separation_J_per_m2": "The energy to part the interface into two relaxed slabs, with the film still strained.", "shortest_distance_across_A": "The shortest distance between an atom of the substrate and one of the film.", "interface_dipole_eV": "How far joining raises the film's levels against the substrate's, from where a common vacuum level puts them."}, "search": ["the learned potential PET-MAD, with D3's dispersion, relaxed 30 placings of 3 pairs of endings, and has a work of separation of 2.24 J/m² for this one", "HfSiO₄ ends, before relaxing and in one cell of its face, in O₂, HfSi at 0.9 Å, O₂ at 1.7 Å, O₂ at 2.3 Å", "CrB ends, before relaxing and in one cell of its face, in Cr₂, B at 1.0 Å, B at 1.5 Å, Cr₂ at 2.4 Å"], "other_endings": ["in the same DFT with CrB ending in B, B at 0.6 Å, Cr₂ at 1.4 Å, B at 2.3 Å, which ranks 0.54 J/m² behind: electron barrier 2.29 eV, hole barrier 5.00 eV, dipole +0.88 eV and work of separation 1.60 J/m², with a bare work function of 5.34 eV for CrB and B–O nearest across (its joined cell's furthest atom, of O, moved 1.16 Å)", "in the same DFT with CrB ending in B, Cr₂ at 0.9 Å, B at 1.8 Å, B at 2.3 Å, which ranks 0.68 J/m² behind: electron barrier 2.34 eV, hole barrier 4.95 eV, dipole +0.93 eV and work of separation 1.20 J/m², with a bare work function of 5.44 eV for CrB and B–O nearest across (its joined cell's furthest atom, of O, moved 0.51 Å)"], "bonding": "shortest distance across 1.99 Å (Cr–O, the film's atom first); contacts within 1.17 times their covalent radii and 0.7 Å of both atoms' shortest: Cr–O 14.5 per nm² at 1.99–2.10 Å, Cr–Si 1.8 per nm² at 2.38 Å, Cr–Hf 3.6 per nm² at 2.71–3.37 Å", "structure": {"cell_A": [[3.225, 5.015, 0.0], [-7.8, 5.015, 0.0], [0.0, 0.0, 43.2]], "symbols": "O O Hf Si O O O O Hf Si O O O O Hf Si O O O O Hf Si O O O O Hf Si O O O O Hf Si O O O O Hf Si O O O O Hf Si O O O O Hf Si O O O O Hf Si O O O O Hf Si O O O O Hf Si O O O O Hf Si O O O O Hf Si O O O O Hf Si O O O O Hf Si O O B B Cr Cr B B Cr Cr B B Cr Cr B B Cr Cr B B Cr Cr B B Cr Cr B B Cr Cr B B Cr Cr B B Cr Cr B B Cr Cr B B Cr Cr B B Cr Cr B B Cr Cr B B Cr Cr B B Cr Cr B B Cr Cr B B Cr Cr B B Cr Cr B B Cr Cr B B Cr Cr", "substrate_atoms": 96, "positions_from_the_learned_potential_A": [[-3.63, 6.09, 6.61], [-0.93, 3.93, 6.6], [-5.05, 5.01, 7.66], [-3.43, 7.52, 7.39], [-4.78, 7.23, 8.35], [0.19, 2.81, 8.36], [-6.48, 5.44, 9.04], [1.9, 4.59, 9.05], [1.61, 2.51, 9.86], [-2.29, 5.02, 9.9], [-0.13, 1.36, 10.75], [-4.44, 8.67, 10.75], [0.61, 3.65, 11.34], [-5.18, 6.38, 11.34], [-3.43, 7.52, 12.2], [-5.04, 5.02, 12.2], [-0.84, 4.57, 13.06], [-3.74, 5.46, 13.06], [-4.88, 7.96, 13.67], [0.31, 2.07, 13.67], [-2.29, 5.02, 14.52], [1.61, 2.51, 14.52], [1.47, 3.88, 15.38], [-6.05, 6.15, 15.38], [-3.29, 6.15, 15.98], [-1.28, 3.88, 15.98], [-5.04, 5.02, 16.84], [-3.43, 7.52, 16.84], [-4.74, 7.08, 17.7], [0.16, 2.95, 17.7], [-6.5, 5.46, 18.3], [1.92, 4.57, 18.3], [1.61, 2.51, 19.16], [-2.29, 5.02, 19.16], [-0.12, 1.37, 20.03], [-4.44, 8.68, 20.04], [0.65, 3.63, 20.68], [-5.2, 6.39, 20.65], [-3.51, 7.52, 21.51], [-5.06, 5.0, 21.44], [-0.79, 4.55, 22.37], [-3.81, 5.43, 22.37], [-4.87, 8.03, 23.11], [0.37, 2.22, 23.23], [-7.63, 5.18, 23.75], [1.69, 2.72, 24.2], [1.66, 4.44, 24.62], [-5.7, 5.99, 24.65], [-1.34, 1.08, 6.61], [-3.21, 8.94, 6.6], [0.47, 5.01, 7.66], [-1.14, 2.51, 7.39], [-2.49, 2.21, 8.35], [-2.1, 7.83, 8.36], [-0.97, 5.44, 9.04], [-3.61, 4.59, 9.05], [-3.9, 2.51, 9.86], [-0.0, 0.0, 9.9], [-2.42, 6.38, 10.75], [-2.15, 3.65, 10.75], [-4.91, 3.65, 11.34], [0.33, 6.38, 11.34], [-1.14, 2.51, 12.2], [0.47, 5.02, 12.2], [-6.35, 4.57, 13.06], [1.77, 5.46, 13.06], [-2.6, 2.95, 13.67], [-1.98, 7.08, 13.67], [3.22, 5.02, 14.52], [-3.9, 2.51, 14.52], [-4.04, 3.88, 15.38], [-0.54, 6.15, 15.38], [-1.0, 1.14, 15.98], [-3.57, 8.89, 15.98], [0.47, 5.02, 16.84], [-1.14, 2.51, 16.84], [-2.45, 2.07, 17.7], [-2.13, 7.96, 17.7], [-0.98, 5.46, 18.3], [-3.59, 4.57, 18.3], [-0.68, 7.52, 19.16], [3.22, 5.02, 19.16], [-2.45, 6.37, 20.05], [-2.13, 3.65, 20.04], [-4.92, 3.63, 20.62], [0.34, 6.38, 20.65], [-1.09, 2.52, 21.48], [0.52, 5.03, 21.51], [-6.35, 4.55, 22.31], [1.86, 5.53, 22.3], [-2.63, 2.87, 22.95], [-2.03, 6.98, 22.91], [-2.36, 4.9, 23.72], [-0.73, 7.39, 23.76], [-4.17, 3.75, 24.6], [-0.62, 5.98, 24.61], [-2.9, 4.39, 36.6], [-1.52, 3.5, 36.28], [0.43, 4.02, 35.48], [-1.71, 5.4, 35.31], [-1.42, 3.44, 34.52], [-0.06, 2.57, 33.99], [-2.88, 4.38, 33.16], [-0.33, 4.51, 33.0], [-0.05, 2.56, 32.2], [-1.77, 5.44, 31.65], [-1.49, 3.48, 30.84], [-3.64, 4.87, 30.69], [-1.76, 5.43, 29.88], [-0.38, 4.54, 29.34], [-0.12, 2.57, 28.54], [-2.26, 3.97, 28.37], [-0.34, 4.52, 27.58], [0.99, 3.59, 27.03], [-1.73, 5.49, 26.3], [-0.93, 3.11, 26.16], [0.2, 0.63, 36.6], [-6.22, 4.76, 36.28], [-4.28, 5.28, 35.48], [-6.42, 6.65, 35.31], [-6.13, 4.7, 34.52], [-4.76, 3.82, 33.99], [0.21, 0.62, 33.16], [-5.03, 5.77, 33.0], [-4.76, 3.81, 32.2], [-6.47, 6.69, 31.65], [-6.2, 4.74, 30.84], [-0.55, 1.1, 30.69], [-6.46, 6.67, 29.88], [-5.08, 5.79, 29.33], [-4.81, 3.84, 28.52], [-6.98, 5.22, 28.34], [-5.03, 5.77, 27.57], [-3.63, 4.96, 26.98], [-6.51, 6.68, 26.34], [-5.53, 4.44, 26.01], [-1.29, 6.9, 36.6], [0.1, 6.01, 36.28], [-1.19, 1.52, 35.48], [-3.32, 2.89, 35.31], [0.19, 5.95, 34.52], [1.55, 5.07, 33.99], [-1.27, 6.89, 33.16], [-1.94, 2.0, 33.0], [1.56, 5.07, 32.2], [-3.38, 2.93, 31.65], [0.12, 5.99, 30.84], [-2.03, 7.38, 30.68], [-3.37, 2.92, 29.88], [-1.99, 2.02, 29.33], [1.51, 5.1, 28.55], [-0.64, 6.51, 28.34], [-1.97, 1.96, 27.54], [-0.61, 1.11, 26.9], [-3.33, 3.06, 26.33], [0.72, 5.51, 26.05], [1.81, 3.14, 36.6], [-4.61, 7.26, 36.28], [-2.67, 7.79, 35.48], [-4.8, 9.16, 35.31], [-4.52, 7.21, 34.52], [-3.15, 6.33, 33.99], [1.83, 3.13, 33.16], [-3.42, 8.27, 33.0], [-3.14, 6.32, 32.2], [-4.86, 9.2, 31.65], [-4.58, 7.24, 30.84], [1.06, 3.62, 30.69], [-4.84, 9.18, 29.88], [-3.46, 8.31, 29.32], [-3.17, 6.38, 28.51], [-5.34, 7.74, 28.36], [-3.43, 8.31, 27.49], [-2.09, 7.44, 26.88], [-4.97, 9.13, 26.28], [-4.07, 6.84, 26.07]], "relaxed_positions_A": [[-3.63, 6.09, 6.61], [-0.93, 3.93, 6.6], [-5.05, 5.01, 7.66], [-3.43, 7.52, 7.39], [-4.78, 7.23, 8.35], [0.19, 2.81, 8.36], [-6.48, 5.44, 9.04], [1.9, 4.59, 9.05], [1.61, 2.51, 9.86], [-2.29, 5.02, 9.9], [-0.13, 1.36, 10.75], [-4.44, 8.67, 10.75], [0.61, 3.65, 11.34], [-5.18, 6.38, 11.34], [-3.43, 7.52, 12.2], [-5.04, 5.02, 12.2], [-0.84, 4.57, 13.06], [-3.74, 5.46, 13.06], [-4.88, 7.96, 13.67], [0.31, 2.07, 13.67], [-2.29, 5.02, 14.52], [1.61, 2.51, 14.52], [1.47, 3.88, 15.38], [-6.05, 6.15, 15.38], [-3.29, 6.15, 15.98], [-1.28, 3.88, 15.98], [-5.04, 5.02, 16.84], [-3.43, 7.52, 16.84], [-4.74, 7.08, 17.7], [0.16, 2.95, 17.7], [-6.5, 5.46, 18.3], [1.92, 4.57, 18.3], [1.61, 2.51, 19.16], [-2.29, 5.02, 19.16], [-0.13, 1.38, 20.01], [-4.44, 8.66, 20.02], [0.65, 3.65, 20.64], [-5.21, 6.39, 20.64], [-3.52, 7.51, 21.53], [-5.06, 4.99, 21.45], [-0.78, 4.55, 22.36], [-3.82, 5.44, 22.38], [-4.89, 8.01, 23.11], [0.37, 2.2, 23.12], [-7.64, 5.17, 23.73], [1.63, 2.72, 24.18], [1.66, 4.47, 24.62], [-5.83, 5.92, 24.61], [-1.34, 1.08, 6.61], [-3.21, 8.94, 6.6], [0.47, 5.01, 7.66], [-1.14, 2.51, 7.39], [-2.49, 2.21, 8.35], [-2.1, 7.83, 8.36], [-0.97, 5.44, 9.04], [-3.61, 4.59, 9.05], [-3.9, 2.51, 9.86], [-0.0, 0.0, 9.9], [-2.42, 6.38, 10.75], [-2.15, 3.65, 10.75], [-4.91, 3.65, 11.34], [0.33, 6.38, 11.34], [-1.14, 2.51, 12.2], [0.47, 5.02, 12.2], [-6.35, 4.57, 13.06], [1.77, 5.46, 13.06], [-2.6, 2.95, 13.67], [-1.98, 7.08, 13.67], [3.22, 5.02, 14.52], [-3.9, 2.51, 14.52], [-4.04, 3.88, 15.38], [-0.54, 6.15, 15.38], [-1.0, 1.14, 15.98], [-3.57, 8.89, 15.98], [0.47, 5.02, 16.84], [-1.14, 2.51, 16.84], [-2.45, 2.07, 17.7], [-2.13, 7.96, 17.7], [-0.98, 5.46, 18.3], [-3.59, 4.57, 18.3], [-0.68, 7.52, 19.16], [3.22, 5.02, 19.16], [-2.46, 6.37, 20.03], [-2.13, 3.65, 20.03], [-4.89, 3.64, 20.6], [0.32, 6.38, 20.62], [-1.08, 2.52, 21.49], [0.52, 5.03, 21.48], [-6.36, 4.52, 22.28], [1.86, 5.52, 22.26], [-2.61, 2.88, 22.93], [-2.01, 6.99, 22.87], [-2.34, 4.92, 23.71], [-0.72, 7.41, 23.74], [-4.16, 3.75, 24.61], [-0.62, 6.01, 24.6], [-2.9, 4.42, 36.62], [-1.52, 3.53, 36.3], [0.43, 4.05, 35.5], [-1.71, 5.42, 35.33], [-1.43, 3.47, 34.54], [-0.06, 2.59, 34.01], [-2.88, 4.41, 33.18], [-0.33, 4.54, 33.02], [-0.05, 2.59, 32.22], [-1.77, 5.46, 31.67], [-1.49, 3.51, 30.86], [-3.66, 4.91, 30.71], [-1.76, 5.46, 29.9], [-0.39, 4.57, 29.34], [-0.14, 2.6, 28.56], [-2.28, 4.01, 28.38], [-0.36, 4.56, 27.56], [0.97, 3.61, 27.02], [-1.77, 5.55, 26.29], [-0.92, 3.11, 26.18], [0.19, 0.65, 36.62], [-6.22, 4.78, 36.3], [-4.28, 5.3, 35.5], [-6.42, 6.68, 35.33], [-6.13, 4.72, 34.54], [-4.77, 3.84, 34.01], [0.21, 0.64, 33.18], [-5.03, 5.79, 33.02], [-4.76, 3.84, 32.22], [-6.48, 6.72, 31.67], [-6.2, 4.76, 30.86], [-0.56, 1.14, 30.71], [-6.47, 6.7, 29.9], [-5.09, 5.83, 29.33], [-4.82, 3.89, 28.54], [-6.99, 5.26, 28.35], [-5.06, 5.81, 27.55], [-3.64, 5.0, 26.98], [-6.55, 6.72, 26.29], [-5.51, 4.44, 26.03], [-1.29, 6.92, 36.62], [0.1, 6.03, 36.3], [-1.19, 1.54, 35.5], [-3.32, 2.92, 35.33], [0.19, 5.98, 34.54], [1.55, 5.1, 34.01], [-1.27, 6.91, 33.18], [-1.94, 2.03, 33.02], [1.56, 5.09, 32.22], [-3.38, 2.96, 31.67], [0.12, 6.02, 30.86], [-2.05, 7.42, 30.71], [-3.37, 2.95, 29.9], [-2.0, 2.05, 29.34], [1.49, 5.12, 28.56], [-0.66, 6.54, 28.36], [-1.98, 1.99, 27.53], [-0.63, 1.13, 26.91], [-3.38, 3.09, 26.38], [0.72, 5.5, 26.05], [1.81, 3.16, 36.62], [-4.61, 7.29, 36.3], [-2.67, 7.81, 35.5], [-4.8, 9.19, 35.33], [-4.52, 7.23, 34.54], [-3.15, 6.35, 34.01], [1.83, 3.15, 33.18], [-3.42, 8.3, 33.02], [-3.14, 6.35, 32.22], [-4.86, 9.22, 31.67], [-4.59, 7.27, 30.86], [1.04, 3.64, 30.71], [-4.85, 9.21, 29.9], [-3.47, 8.34, 29.32], [-3.19, 6.41, 28.53], [-5.37, 7.77, 28.37], [-3.43, 8.36, 27.51], [-2.09, 7.48, 26.92], [-4.98, 9.17, 26.3], [-3.98, 6.91, 26.14]], "largest_force_eV_per_A": 0.057}, "run_times": ["structure search with the learned potential PET-MAD and D3 (176 atoms): 469 s on 16 vCPUs (Intel Xeon).", "r²SCAN+rVV10 potentials and edges of a bulk crystal in our DFT code (12 atoms): 7 s on 16 vCPUs (AMD EPYC).", "HSE06 band edges of a bulk crystal in our DFT code (12 atoms): 29 s on 16 vCPUs (Intel Xeon).", "r²SCAN+rVV10 relaxation of a slab in our DFT code, 7 runs (80 to 176 atoms): 57 to 2,213 s each on 16 vCPUs (Intel Xeon).", "r²SCAN+rVV10 single point of a slab in our DFT code, 7 runs (80 to 176 atoms): 113 to 661 s each on 16 vCPUs (AMD EPYC, Intel Xeon)."]}